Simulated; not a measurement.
{"material": "P-3m1 HfTe₂(0001) on P6₃/mmc WSe₂(0001)", "family": "metals on semiconductors and insulators", "design": {"substrate": "WSe2", "film": "HfTe2", "fit": 1}, "method": "One abrupt interface between two stoichiometric slabs in vacuum, at 0 K, with the film strained to the substrate. Indices are on the axes of each space group's standard setting. Each crystal was relaxed beforehand in r²SCAN+rVV10 in VASP. The learned potential PET-MAD ranked its faces and endings, and with D3 chose the arrangement, and but for magnetic metals and some other magnets set the film's thinning and inner displacements and each slab's far face, which DFT holds as they are. r²SCAN+rVV10 in our DFT code (PAW, 480 eV, dipole correction) relaxed up to 6 Å on each side of the interface, and the same atoms of each slab alone, for up to three pairs of endings. The values are those of the pair with the highest work of separation less the cost of its two cuts, which is the potential's less what the bare slabs gain in DFT. Band edges are those of the unstrained bulk crystals in HSE06, plus any spin–orbit shift from r²SCAN in VASP, lined up by the atoms' potentials in each slab's middle, and followed to the interface along any field there.", "check_against_measurements": {"summary": "The barriers were compared with published measurements on 249 pairs, whatever face was measured and with a pair's two barriers related by its measured gap, and were 0.45 eV off for electrons and 0.53 for holes (root mean square), with the largest misses on wide gaps. Their differences between two substrates under one metal beat predicting none, though for electrons only narrowly without the gaps of over 5 eV, but those between two metals on one substrate didn't: they were 0.44 eV off against 0.38, though 70% of those measured at 0.2 eV or more had the right sign. The works were compared with those of 62 pairs, mostly from liquid drops on ceramics or glass and then raised by 28% (the median by which the solid metals' calculated surface energies exceed their liquids' measured surface tensions), and were 0.76 J/m² too high on average, most of all on nitrides, SiC and diamond, and their differences were worse than predicting none (1.04 against 0.54 J/m²). The dipole is unchecked. Where two metals' barriers were calculated to differ by 0.65 eV or more, the measured difference was typically a third of that, so a ranking of metals is the calculation's, and may not hold in real contacts. The 25 electron barriers that were calculated at 0.6 eV or less, with 1.5 eV or more for holes, were 0.5 eV too low on average. About a fifth of the library was added after this comparison: most of its magnets, ordered alloys and semimetals, every crystal of over 24 atoms, and those with Pr, Nd or a noble gas. Eleven electron barriers with those metals, seven of them Cr's, were then 0.77 eV off, or 0.43 without Cr on BN, which was 2.2 eV too low. Three more were stopped unfinished.", "properties": {"electron barrier": {"bar": "missed, with an error in a change of substrate of 0.63 eV, against a bar of 0.40 and 1.31 for predicting no change", "least_change_taken_as_resolved": "0.65 eV"}, "hole barrier": {"bar": "missed, with an error in a change of substrate of 0.80 eV, against a bar of 0.40 and 1.71 for predicting no change", "least_change_taken_as_resolved": "0.8 eV"}}, "failed": {"a barrier's change between two metals on one substrate": "an error of 0.44 eV, against a bar of 0.40 and 0.38 for predicting no change", "work of separation": "an error in a change of 1.04 J/m², against a bar of 0.45 and 0.54 for predicting no change"}}, "known_limit": "Against measurements of liquid metals on crystals with a gap, this method's works of separation did worse than predicting no change. They are those of ideal, clean faces, and can be many times the measured ones, above all on diamond, SiC and nitrides.", "warnings": ["Nothing tests how far the two crystals would react in time, or whether this interface could be grown. Other faces, endings or oxygen contents can give very different values."], "caution": "Some of these results are doubtful; see the notes after them.", "substrate": {"formula": "WSe2", "space_group": "P6_3/mmc", "lattice_lengths_A": [3.299, 3.299, 13.083], "face": "(0001)", "cells_in_the_ending": 1, "outer_planes_before_relaxing": "Se, W at 1.7 Å", "on_the_relaxed_bare_face": "each element's outermost atom lies at a depth of 0.0 Å for Se and 1.7 Å for W", "hse06_gap_eV": 1.42, "r2scan_rvv10_gap_without_spin_orbit_coupling_eV": 1.12, "spin_orbit_coupling_included": true, "bare_ionisation_energy_eV": 5.12, "bare_electron_affinity_eV": 3.7}, "film": {"formula": "HfTe2", "space_group": "P-3m1", "lattice_lengths_A": [3.964, 3.964, 6.768], "face": "(0001)", "cells_in_the_ending": 1, "outer_planes_before_relaxing": "Te, Hf at 1.7 Å", "on_the_relaxed_bare_face": "each element's outermost atom lies at a depth of 0.0 Å for Te and 1.8 Å for Hf", "note": "The lattice lengths are the unstrained crystal's, and the bare levels the strained film's.", "bare_work_function_eV": 4.75}, "fit": "3 cells of HfTe₂(0001) on 4 of WSe₂(0001), with [01-10] along [11-20], in 37.7 Å² and 66 atoms; the film is strained by −3.9% and −3.9% in the plane and +2.9% along its normal", "values": {"electron_barrier_eV": 1.0, "hole_barrier_eV": 0.42, "work_of_separation_J_per_m2": 0.3, "shortest_distance_across_A": 3.71, "interface_dipole_eV": 0.05}, "standard_errors": {}, "definitions": {"electron_barrier_eV": "The substrate's conduction edge less the Fermi level.", "hole_barrier_eV": "The Fermi level less the substrate's valence edge.", "work_of_separation_J_per_m2": "The energy to part the interface into two relaxed slabs, with the film still strained.", "shortest_distance_across_A": "The shortest distance between an atom of the substrate and one of the film.", "interface_dipole_eV": "How far joining raises the film's levels against the substrate's, from where a common vacuum level puts them."}, "search": ["the learned potential PET-MAD, with D3's dispersion, relaxed 32 placings, and has a work of separation of 0.36 J/m² for this one", "WSe₂ ends, before relaxing and in one cell of its face, in Se, W at 1.7 Å", "HfTe₂ ends, before relaxing and in one cell of its face, in Te, Hf at 1.7 Å"], "other_endings": [], "bonding": "shortest distance across 3.71 Å (Te–Se, the film's atom first); contacts within 1.17 times their covalent radii and 0.7 Å of both atoms' shortest: none", "structure": {"cell_A": [[6.599, 0.0, 0.0], [-3.299, 5.715, 0.0], [0.0, 0.0, 50.4]], "symbols": "Se W Se Se W Se Se W Se Se W Se Se W Se Se W Se Se W Se Se W Se Se W Se Se W Se Se W Se Se W Se Se W Se Se W Se Se W Se Se W Se Te Hf Te Te Hf Te Te Hf Te Te Hf Te Te Hf Te Te Hf Te", "substrate_atoms": 48, "positions_from_the_learned_potential_A": [[1.66, 0.95, 6.56], [0.0, 1.9, 8.23], [1.65, 0.95, 9.89], [-0.0, 1.9, 13.2], [1.65, 0.95, 14.87], [-0.0, 1.9, 16.53], [1.65, 0.95, 19.74], [-0.0, 1.9, 21.41], [1.65, 0.95, 23.08], [-0.01, 1.92, 26.38], [1.64, 0.96, 28.05], [-0.01, 1.92, 29.72], [0.01, 3.8, 6.56], [-1.65, 4.76, 8.23], [0.0, 3.8, 9.89], [-1.65, 4.76, 13.2], [-0.0, 3.81, 14.87], [-1.65, 4.76, 16.53], [-0.0, 3.81, 19.74], [-1.65, 4.76, 21.41], [-0.0, 3.81, 23.08], [-1.66, 4.77, 26.39], [-0.01, 3.82, 28.05], [-1.66, 4.76, 29.71], [4.96, 0.95, 6.56], [3.3, 1.9, 8.23], [4.95, 0.95, 9.89], [3.3, 1.9, 13.2], [4.95, 0.95, 14.87], [3.3, 1.9, 16.53], [4.95, 0.95, 19.74], [3.3, 1.9, 21.41], [4.95, 0.95, 23.08], [3.29, 1.92, 26.39], [4.94, 0.97, 28.05], [3.28, 1.91, 29.71], [3.31, 3.8, 6.56], [1.65, 4.76, 8.23], [3.3, 3.8, 9.89], [1.65, 4.76, 13.2], [3.3, 3.81, 14.87], [1.65, 4.76, 16.53], [3.3, 3.81, 19.74], [1.65, 4.76, 21.41], [3.3, 3.81, 23.08], [1.64, 4.78, 26.39], [3.29, 3.82, 28.05], [1.64, 4.78, 29.7], [3.72, 3.82, 43.84], [-0.68, 3.82, 42.02], [4.82, 1.92, 40.21], [3.71, 3.83, 36.88], [-0.69, 3.82, 35.06], [4.81, 1.92, 33.24], [3.72, 0.01, 43.84], [5.92, 0.01, 42.02], [1.52, 3.82, 40.21], [3.72, 0.01, 36.88], [5.91, 0.01, 35.06], [1.51, 3.81, 33.25], [0.42, 1.92, 43.84], [2.62, 1.91, 42.02], [1.52, 0.01, 40.21], [0.41, 1.92, 36.88], [2.62, 1.91, 35.07], [1.51, 0.02, 33.25]], "relaxed_positions_A": [[1.66, 0.95, 6.56], [0.0, 1.9, 8.23], [1.65, 0.95, 9.89], [0.0, 1.9, 13.2], [1.65, 0.95, 14.87], [0.0, 1.9, 16.53], [1.65, 0.95, 19.74], [0.0, 1.9, 21.41], [1.65, 0.95, 23.08], [-0.01, 1.91, 26.36], [1.64, 0.96, 28.02], [-0.01, 1.91, 29.69], [0.01, 3.8, 6.56], [-1.65, 4.76, 8.23], [0.0, 3.8, 9.89], [-1.65, 4.76, 13.2], [0.0, 3.81, 14.87], [-1.65, 4.76, 16.53], [0.0, 3.81, 19.74], [-1.65, 4.76, 21.41], [0.0, 3.81, 23.08], [-1.66, 4.77, 26.36], [-0.01, 3.82, 28.02], [-1.66, 4.76, 29.68], [4.96, 0.95, 6.56], [3.3, 1.9, 8.23], [4.95, 0.95, 9.89], [3.3, 1.9, 13.2], [4.95, 0.95, 14.87], [3.3, 1.9, 16.53], [4.95, 0.95, 19.74], [3.3, 1.9, 21.41], [4.95, 0.95, 23.08], [3.29, 1.91, 26.36], [4.94, 0.97, 28.02], [3.28, 1.91, 29.69], [3.31, 3.8, 6.56], [1.65, 4.76, 8.23], [3.3, 3.8, 9.89], [1.65, 4.76, 13.2], [3.3, 3.81, 14.87], [1.65, 4.76, 16.53], [3.3, 3.81, 19.74], [1.65, 4.76, 21.41], [3.3, 3.81, 23.08], [1.64, 4.78, 26.35], [3.29, 3.82, 28.02], [1.64, 4.78, 29.68], [3.71, 3.82, 43.81], [-0.68, 3.81, 42.0], [4.81, 1.91, 40.18], [3.72, 3.83, 36.9], [-0.69, 3.82, 35.07], [4.81, 1.92, 33.26], [3.71, 0.01, 43.81], [5.92, 0.0, 42.0], [1.51, 3.82, 40.18], [3.72, 0.01, 36.9], [5.91, 0.01, 35.08], [1.52, 3.81, 33.26], [0.41, 1.91, 43.81], [2.62, 1.91, 42.0], [1.51, 0.01, 40.18], [0.41, 1.92, 36.9], [2.62, 1.92, 35.09], [1.52, 0.03, 33.26]], "largest_force_eV_per_A": 0.016}, "notes_on_the_results": {"warnings": ["HfTe₂ has few states at its Fermi level, which its faces, strain or doping can therefore move, and it's calculated without spin–orbit coupling."]}, "run_times": ["structure search with the learned potential PET-MAD and D3 (66 atoms): 59 s on 16 vCPUs (AMD EPYC).", "r²SCAN+rVV10 potentials and edges of a bulk crystal in our DFT code (6 atoms): 6 s on 16 vCPUs (AMD EPYC).", "HSE06 band edges of a bulk crystal in our DFT code (6 atoms): 15 s on 16 vCPUs (AMD EPYC).", "r²SCAN+rVV10 relaxation of a slab in our DFT code, 3 runs (18 to 66 atoms): 33 to 208 s each on 16 vCPUs (Intel Xeon).", "r²SCAN+rVV10 single point of a slab in our DFT code (66 atoms): 211 s on 60 vCPUs (Intel Xeon).", "r²SCAN+rVV10 single point of a slab in our DFT code, 2 runs (18 to 48 atoms): 64 to 252 s each on 16 vCPUs (Intel Xeon)."]}